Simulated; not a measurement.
{"material": "Pbca ZnSb(100) on Fm-3m MgS(100)", "family": "junctions of semiconductors and insulators", "design": {"substrate": "MgS", "film": "ZnSb", "fit": 1}, "method": "One abrupt interface between two stoichiometric slabs in vacuum, at 0 K, with the film strained to the substrate. Indices are on the axes of each space group's standard setting. Each crystal was relaxed beforehand in r²SCAN+rVV10 in VASP. The learned potential PET-MAD ranked its faces and endings, and with D3 chose the arrangement, and but for magnetic metals and some other magnets set the film's thinning and inner displacements and each slab's far face, which DFT holds as they are. r²SCAN+rVV10 in our DFT code (PAW, 480 eV, dipole correction) relaxed up to 6 Å on each side of the interface, and the same atoms of each slab alone, for up to three pairs of endings. The values are those of the pair with the highest work of separation less the cost of its two cuts, which is the potential's less what the bare slabs gain in DFT. Band edges are those of the unstrained bulk crystals in HSE06, plus any spin–orbit shift, lined up by the atoms' potentials in each slab's middle, and followed to the interface along any field there. The spin–orbit shifts of ZnSb are from r²SCAN in VASP.", "check_against_measurements": {"summary": "The valence offsets were compared with published measurements on 103 pairs, whatever face was measured, and the conduction offsets on 40, many of them derived from measured gaps. They were 0.91 and 0.93 eV off (root mean square). Half of the valence offsets were within 0.38 eV, but 19 missed by over 1 eV, and the worst by 3.9 eV. Sorted afterwards, those with a face that is said to be made neutral by a partly filled plane, or with a warning of a field, did no better than predicting no change, and those with a gap of over 6 eV were about 1.2 eV off. The work and the dipole are unchecked. About a fifth of the library was added after this comparison: most of its magnets, ordered alloys and semimetals, every crystal of over 24 atoms, and those with Pr, Nd or a noble gas.", "properties": {"valence offset": {"bar": "missed, with a mean error in a change of 0.92 eV, against a bar of 0.35 and 1.76 for predicting no change", "least_change_taken_as_resolved": "0.95 eV"}, "conduction offset": {"bar": "missed, with a mean error in a change of 0.70 eV, against a bar of 0.35 and 1.42 for predicting no change", "least_change_taken_as_resolved": "0.95 eV"}}}, "known_limit": "Our DFT code often warns that a k-mesh, which is shifted off Γ, lacks the crystal's symmetry. For 107 bulk crystals with that warning, the HSE06 gaps were within 0.1 eV of VASP's. Its effect on the slabs is untested.", "warnings": ["Nothing tests how far the two crystals would react in time, or whether this interface could be grown. Other faces, endings or oxygen contents can give very different values."], "caution": "Some of these results are doubtful; see the notes after them.", "substrate": {"formula": "MgS", "space_group": "Fm-3m", "lattice_lengths_A": [5.18, 5.18, 5.18], "face": "(100)", "cells_in_the_ending": 1, "outer_planes_before_relaxing": "MgS, MgS at 2.6 Å", "on_the_relaxed_bare_face": "each element's outermost atom lies at a depth of 0.0 Å for S and 0.2 Å for Mg", "hse06_gap_eV": 3.83, "r2scan_rvv10_gap_without_spin_orbit_coupling_eV": 3.46, "spin_orbit_coupling_included": false, "bare_ionisation_energy_eV": 5.99, "bare_electron_affinity_eV": 2.16}, "film": {"formula": "ZnSb", "space_group": "Pbca", "lattice_lengths_A": [6.194, 7.691, 8.097], "face": "(100)", "cells_in_the_ending": 1, "outer_planes_before_relaxing": "Sb₂, Zn₂ at 0.6 Å, Zn₂ at 1.1 Å, Sb₂ at 1.8 Å", "on_the_relaxed_bare_face": "each element's outermost atom lies at a depth of 0.0 Å for Sb and 1.4 Å for Zn", "note": "The lattice lengths are the unstrained crystal's, and the bare levels the strained film's.", "hse06_gap_eV": 0.57, "r2scan_rvv10_gap_without_spin_orbit_coupling_eV": 0.43, "spin_orbit_coupling_included": true, "bare_ionisation_energy_eV": 4.73, "bare_electron_affinity_eV": 4.16}, "fit": "2 cells of ZnSb(100) on 9 of MgS(100), with [01-1] along [011], in 120.8 Å² and 254 atoms; the film is strained by +1.0% and −4.0% in the plane and +1.5% along its normal", "values": {"valence_offset_eV": 1.27, "conduction_offset_eV": -1.99, "work_of_separation_J_per_m2": 0.23, "shortest_distance_across_A": 3.17, "interface_dipole_eV": 0.01, "alignment": "straddling (type I), with the lower conduction edge in ZnSb and the higher valence edge in ZnSb"}, "standard_errors": {}, "definitions": {"valence_offset_eV": "The film's valence edge less the substrate's.", "conduction_offset_eV": "The film's conduction edge less the substrate's.", "work_of_separation_J_per_m2": "The energy to part the interface into two relaxed slabs, with the film still strained.", "shortest_distance_across_A": "The shortest distance between an atom of the substrate and one of the film.", "interface_dipole_eV": "How far joining raises the film's levels against the substrate's, from where a common vacuum level puts them."}, "search": ["the learned potential PET-MAD, with D3's dispersion, relaxed 32 placings, and has a work of separation of 0.23 J/m² for this one", "MgS ends, before relaxing and in one cell of its face, in MgS, MgS at 2.6 Å", "ZnSb ends, before relaxing and in one cell of its face, in Sb₂, Zn₂ at 0.6 Å, Zn₂ at 1.1 Å, Sb₂ at 1.8 Å"], "other_endings": [], "bonding": "shortest distance across 3.17 Å (Sb–Mg, the film's atom first); contacts within 1.17 times their covalent radii and 0.7 Å of both atoms' shortest: Sb–Mg 1.7 per nm² at 3.17–3.21 Å", "structure": {"cell_A": [[10.989, 0.0, 0.0], [0.0, 10.989, 0.0], [0.0, 0.0, 57.6]], "symbols": "Mg S Mg S Mg S Mg S Mg S Mg S Mg S Mg S Mg S Mg S Mg S Mg S Mg S Mg S Mg S Mg S Mg S Mg S Mg S Mg S Mg S Mg S Mg S Mg S Mg S Mg S Mg S Mg S Mg S Mg S Mg S Mg S Mg S Mg S Mg S Mg S Mg S Mg S Mg S Mg S Mg S Mg S Mg S Mg S Mg S Mg S Mg S Mg S Mg S Mg S Mg S Mg S Mg S Mg S Mg S Mg S Mg S Mg S Mg S Mg S Mg S Mg S Mg S Sb Sb Zn Zn Zn Zn Sb Sb Sb Sb Zn Zn Zn Zn Sb Sb Sb Sb Zn Zn Zn Zn Sb Sb Sb Sb Zn Zn Zn Zn Sb Sb Sb Sb Zn Zn Zn Zn Sb Sb Sb Sb Zn Zn Zn Zn Sb Sb Sb Sb Zn Zn Zn Zn Sb Sb Sb Sb Zn Zn Zn Zn Sb Sb Sb Sb Zn Zn Zn Zn Sb Sb Sb Sb Zn Zn Zn Zn Sb Sb Sb Sb Zn Zn Zn Zn Sb Sb Sb Sb Zn Zn Zn Zn Sb Sb Sb Sb Zn Zn Zn Zn Sb Sb Sb Sb Zn Zn Zn Zn Sb Sb Sb Sb Zn Zn Zn Zn Sb Sb Sb Sb Zn Zn Zn Zn Sb Sb", "substrate_atoms": 126, "positions_from_the_learned_potential_A": [[3.66, 3.66, 7.45], [1.83, 1.83, 7.26], [1.83, 1.83, 9.87], [10.99, 3.66, 9.95], [0.0, 0.0, 12.52], [1.83, 1.83, 12.52], [1.83, 1.83, 15.11], [3.66, 10.99, 15.11], [0.0, 0.0, 17.7], [1.83, 1.83, 17.7], [1.83, 1.83, 20.29], [10.97, 0.0, 20.23], [10.98, 10.98, 22.72], [1.86, 1.78, 22.85], [3.66, 7.32, 7.45], [1.83, 5.49, 7.26], [1.83, 5.49, 9.87], [10.99, 7.32, 9.95], [0.0, 3.66, 12.52], [1.83, 5.49, 12.52], [1.83, 5.49, 15.11], [3.66, 3.66, 15.11], [0.0, 3.66, 17.7], [1.83, 5.49, 17.7], [1.83, 5.49, 20.34], [0.0, 3.67, 20.29], [0.02, 3.67, 22.82], [1.84, 5.49, 22.97], [3.66, 10.99, 7.45], [1.83, 9.15, 7.26], [1.83, 9.16, 9.87], [10.99, 10.99, 9.95], [0.0, 7.33, 12.52], [1.83, 9.16, 12.52], [1.83, 9.16, 15.11], [3.66, 7.33, 15.11], [0.0, 7.33, 17.7], [1.83, 9.16, 17.7], [1.83, 9.16, 20.28], [10.98, 7.31, 20.25], [10.98, 7.32, 22.75], [1.81, 9.15, 22.82], [7.32, 3.66, 7.45], [5.49, 1.83, 7.26], [5.49, 1.83, 9.87], [3.66, 3.66, 9.95], [3.66, 0.0, 12.52], [5.49, 1.83, 12.52], [5.49, 1.83, 15.11], [7.33, 0.0, 15.11], [3.66, 0.0, 17.7], [5.49, 1.83, 17.7], [5.5, 1.84, 20.35], [3.68, 0.0, 20.23], [3.67, 10.98, 22.72], [5.49, 1.82, 22.98], [7.32, 7.32, 7.45], [5.49, 5.49, 7.26], [5.49, 5.49, 9.87], [3.66, 7.32, 9.95], [3.66, 3.66, 12.52], [5.49, 5.49, 12.52], [5.49, 5.49, 15.11], [7.33, 3.66, 15.11], [3.66, 3.66, 17.7], [5.49, 5.49, 17.7], [5.51, 5.5, 20.36], [3.67, 3.67, 20.27], [3.68, 3.67, 22.76], [5.48, 5.51, 22.98], [7.32, 10.99, 7.45], [5.49, 9.15, 7.26], [5.49, 9.16, 9.87], [3.66, 10.99, 9.95], [3.66, 7.33, 12.52], [5.49, 9.16, 12.52], [5.49, 9.16, 15.11], [7.33, 7.33, 15.11], [3.66, 7.33, 17.7], [5.49, 9.16, 17.7], [5.49, 9.15, 20.33], [3.67, 7.31, 20.26], [3.66, 7.32, 22.75], [5.45, 9.19, 22.93], [10.99, 3.66, 7.45], [9.16, 1.83, 7.26], [9.16, 1.83, 9.87], [7.33, 3.66, 9.95], [7.33, 0.0, 12.52], [9.16, 1.83, 12.52], [9.16, 1.83, 15.11], [10.99, 10.99, 15.11], [7.33, 0.0, 17.7], [9.16, 1.83, 17.7], [9.16, 1.85, 20.34], [7.33, 0.01, 20.27], [7.33, 0.01, 22.77], [9.2, 1.82, 22.95], [10.99, 7.32, 7.45], [9.16, 5.49, 7.26], [9.16, 5.49, 9.87], [7.33, 7.32, 9.95], [7.33, 3.66, 12.52], [9.16, 5.49, 12.52], [9.16, 5.49, 15.11], [10.99, 3.66, 15.11], [7.33, 3.66, 17.7], [9.16, 5.49, 17.7], [9.15, 5.49, 20.36], [7.33, 3.67, 20.32], [7.32, 3.68, 22.92], [9.19, 5.51, 22.98], [10.99, 10.99, 7.45], [9.16, 9.15, 7.26], [9.16, 9.16, 9.87], [7.33, 10.99, 9.95], [7.33, 7.33, 12.52], [9.16, 9.16, 12.52], [9.16, 9.16, 15.11], [10.99, 7.33, 15.11], [7.33, 7.33, 17.7], [9.16, 9.16, 17.7], [9.15, 9.15, 20.34], [7.33, 7.33, 20.31], [7.32, 7.36, 22.9], [9.17, 9.18, 22.96], [4.17, 5.2, 50.34], [10.63, 6.17, 50.34], [5.07, 9.48, 48.99], [6.35, 5.25, 48.99], [2.97, 3.58, 48.68], [1.26, 7.36, 48.68], [3.89, 7.24, 48.36], [8.59, 6.44, 48.36], [5.76, 3.62, 46.9], [1.21, 4.57, 46.89], [4.13, 10.48, 46.24], [5.34, 6.19, 46.23], [3.95, 2.06, 45.79], [2.77, 6.37, 45.78], [2.38, 8.86, 45.1], [6.96, 7.95, 45.1], [4.22, 5.2, 43.76], [10.63, 6.12, 43.77], [5.52, 9.09, 43.08], [6.73, 4.81, 43.09], [2.62, 3.42, 42.62], [1.4, 7.71, 42.63], [3.92, 7.31, 41.96], [8.51, 6.4, 41.96], [5.76, 3.65, 40.62], [1.17, 4.56, 40.61], [4.15, 10.46, 39.94], [5.37, 6.17, 39.94], [3.98, 2.07, 39.49], [2.76, 6.34, 39.48], [2.38, 8.86, 38.81], [6.96, 7.95, 38.81], [4.22, 5.2, 37.47], [10.63, 6.12, 37.48], [5.52, 9.09, 36.8], [6.73, 4.81, 36.8], [2.62, 3.42, 36.34], [1.4, 7.71, 36.34], [3.92, 7.31, 35.67], [8.51, 6.4, 35.67], [5.76, 3.65, 34.33], [1.17, 4.56, 34.33], [4.15, 10.46, 33.65], [5.37, 6.17, 33.66], [3.98, 2.07, 33.2], [2.76, 6.34, 33.2], [2.38, 8.86, 32.52], [6.96, 7.95, 32.52], [4.21, 5.16, 31.27], [10.67, 6.12, 31.28], [5.53, 9.14, 30.5], [6.69, 4.8, 30.5], [2.58, 3.45, 30.1], [1.41, 7.74, 30.1], [3.98, 7.29, 29.44], [8.54, 6.36, 29.48], [5.81, 3.64, 27.94], [1.07, 4.51, 28.05], [4.17, 10.08, 27.81], [5.71, 6.26, 27.7], [3.54, 2.53, 27.26], [2.33, 6.67, 27.37], [2.61, 8.88, 26.12], [7.1, 7.66, 26.02], [9.66, 10.69, 50.34], [5.13, 0.68, 50.34], [10.57, 3.98, 48.99], [0.86, 10.75, 48.99], [8.46, 9.08, 48.68], [6.75, 1.87, 48.68], [9.39, 1.74, 48.36], [3.09, 0.95, 48.36], [0.26, 9.12, 46.9], [6.7, 10.06, 46.89], [9.63, 4.99, 46.24], [10.84, 0.7, 46.23], [9.45, 7.56, 45.79], [8.27, 0.88, 45.78], [7.87, 3.37, 45.1], [1.46, 2.45, 45.1], [9.71, 10.69, 43.76], [5.13, 0.62, 43.77], [0.02, 3.6, 43.08], [1.24, 10.3, 43.09], [8.12, 8.92, 42.62], [6.9, 2.22, 42.63], [9.41, 1.82, 41.96], [3.02, 0.9, 41.96], [0.26, 9.15, 40.62], [6.66, 10.06, 40.61], [9.64, 4.97, 39.94], [10.86, 0.68, 39.94], [9.47, 7.56, 39.49], [8.26, 0.85, 39.48], [7.87, 3.37, 38.81], [1.46, 2.45, 38.81], [9.71, 10.69, 37.47], [5.13, 0.62, 37.48], [0.02, 3.6, 36.8], [1.24, 10.3, 36.8], [8.12, 8.92, 36.34], [6.9, 2.22, 36.34], [9.41, 1.82, 35.67], [3.02, 0.9, 35.67], [0.26, 9.15, 34.33], [6.66, 10.06, 34.33], [9.64, 4.97, 33.65], [10.86, 0.68, 33.66], [9.47, 7.56, 33.2], [8.26, 0.85, 33.2], [7.87, 3.37, 32.52], [1.46, 2.45, 32.52], [9.7, 10.64, 31.23], [5.17, 0.64, 31.23], [10.97, 3.62, 30.54], [1.21, 10.33, 30.51], [8.1, 8.93, 30.03], [6.89, 2.23, 30.04], [9.46, 1.78, 29.42], [3.03, 0.89, 29.41], [0.45, 9.2, 27.94], [6.79, 9.88, 27.82], [9.44, 4.68, 27.59], [0.23, 0.86, 27.6], [9.29, 7.87, 27.34], [7.91, 1.17, 27.25], [7.86, 3.38, 25.97], [1.32, 2.59, 25.97]], "relaxed_positions_A": [[3.66, 3.66, 7.45], [1.83, 1.83, 7.26], [1.83, 1.83, 9.87], [10.99, 3.66, 9.95], [0.0, 0.0, 12.52], [1.83, 1.83, 12.52], [1.83, 1.83, 15.11], [3.66, 10.99, 15.11], [0.0, 0.0, 17.7], [1.83, 1.83, 17.7], [1.83, 1.82, 20.29], [10.97, 0.0, 20.24], [10.98, 10.97, 22.73], [1.85, 1.78, 22.86], [3.66, 7.32, 7.45], [1.83, 5.49, 7.26], [1.83, 5.49, 9.87], [10.99, 7.32, 9.95], [0.0, 3.66, 12.52], [1.83, 5.49, 12.52], [1.83, 5.49, 15.11], [3.66, 3.66, 15.11], [0.0, 3.66, 17.7], [1.83, 5.49, 17.7], [1.83, 5.49, 20.34], [0.0, 3.67, 20.29], [0.01, 3.67, 22.82], [1.84, 5.49, 22.99], [3.66, 10.99, 7.45], [1.83, 9.15, 7.26], [1.83, 9.16, 9.87], [10.99, 10.99, 9.95], [0.0, 7.33, 12.52], [1.83, 9.16, 12.52], [1.83, 9.16, 15.11], [3.66, 7.33, 15.11], [0.0, 7.33, 17.7], [1.83, 9.16, 17.7], [1.82, 9.15, 20.28], [10.98, 7.31, 20.26], [10.98, 7.32, 22.76], [1.8, 9.15, 22.81], [7.32, 3.66, 7.45], [5.49, 1.83, 7.26], [5.49, 1.83, 9.87], [3.66, 3.66, 9.95], [3.66, 0.0, 12.52], [5.49, 1.83, 12.52], [5.49, 1.83, 15.11], [7.33, 0.0, 15.11], [3.66, 0.0, 17.7], [5.49, 1.83, 17.7], [5.5, 1.84, 20.35], [3.67, 0.0, 20.24], [3.67, 10.98, 22.73], [5.48, 1.82, 23.0], [7.32, 7.32, 7.45], [5.49, 5.49, 7.26], [5.49, 5.49, 9.87], [3.66, 7.32, 9.95], [3.66, 3.66, 12.52], [5.49, 5.49, 12.52], [5.49, 5.49, 15.11], [7.33, 3.66, 15.11], [3.66, 3.66, 17.7], [5.49, 5.49, 17.7], [5.5, 5.5, 20.35], [3.67, 3.67, 20.28], [3.68, 3.67, 22.78], [5.47, 5.51, 22.99], [7.32, 10.99, 7.45], [5.49, 9.15, 7.26], [5.49, 9.16, 9.87], [3.66, 10.99, 9.95], [3.66, 7.33, 12.52], [5.49, 9.16, 12.52], [5.49, 9.16, 15.11], [7.33, 7.33, 15.11], [3.66, 7.33, 17.7], [5.49, 9.16, 17.7], [5.49, 9.16, 20.33], [3.66, 7.31, 20.26], [3.65, 7.32, 22.77], [5.45, 9.18, 22.94], [10.99, 3.66, 7.45], [9.16, 1.83, 7.26], [9.16, 1.83, 9.87], [7.33, 3.66, 9.95], [7.33, 0.0, 12.52], [9.16, 1.83, 12.52], [9.16, 1.83, 15.11], [10.99, 10.99, 15.11], [7.33, 0.0, 17.7], [9.16, 1.83, 17.7], [9.16, 1.84, 20.34], [7.32, 0.01, 20.28], [7.32, 0.01, 22.79], [9.19, 1.82, 22.96], [10.99, 7.32, 7.45], [9.16, 5.49, 7.26], [9.16, 5.49, 9.87], [7.33, 7.32, 9.95], [7.33, 3.66, 12.52], [9.16, 5.49, 12.52], [9.16, 5.49, 15.11], [10.99, 3.66, 15.11], [7.33, 3.66, 17.7], [9.16, 5.49, 17.7], [9.15, 5.49, 20.36], [7.32, 3.66, 20.32], [7.32, 3.67, 22.9], [9.18, 5.51, 22.99], [10.99, 10.99, 7.45], [9.16, 9.15, 7.26], [9.16, 9.16, 9.87], [7.33, 10.99, 9.95], [7.33, 7.33, 12.52], [9.16, 9.16, 12.52], [9.16, 9.16, 15.11], [10.99, 7.33, 15.11], [7.33, 7.33, 17.7], [9.16, 9.16, 17.7], [9.15, 9.15, 20.34], [7.32, 7.33, 20.31], [7.31, 7.35, 22.87], [9.16, 9.18, 22.98], [4.18, 5.2, 50.41], [10.64, 6.17, 50.41], [5.09, 9.48, 49.07], [6.37, 5.25, 49.07], [2.98, 3.58, 48.75], [1.27, 7.36, 48.75], [3.91, 7.24, 48.43], [8.6, 6.44, 48.44], [5.77, 3.62, 46.97], [1.22, 4.57, 46.97], [4.15, 10.48, 46.31], [5.36, 6.19, 46.31], [3.97, 2.06, 45.87], [2.79, 6.37, 45.86], [2.39, 8.86, 45.17], [6.97, 7.95, 45.17], [4.23, 5.2, 43.83], [10.64, 6.12, 43.84], [5.53, 9.09, 43.16], [6.75, 4.81, 43.16], [2.64, 3.42, 42.7], [1.42, 7.71, 42.7], [3.93, 7.31, 42.03], [8.53, 6.4, 42.03], [5.77, 3.65, 40.69], [1.18, 4.56, 40.69], [4.16, 10.46, 40.02], [5.38, 6.17, 40.02], [3.99, 2.06, 39.56], [2.78, 6.34, 39.56], [2.39, 8.86, 38.89], [6.97, 7.95, 38.88], [4.23, 5.2, 37.55], [10.64, 6.12, 37.55], [5.53, 9.09, 36.87], [6.75, 4.81, 36.87], [2.64, 3.42, 36.41], [1.42, 7.71, 36.41], [3.93, 7.31, 35.74], [8.53, 6.4, 35.75], [5.77, 3.65, 34.4], [1.18, 4.56, 34.4], [4.16, 10.46, 33.73], [5.38, 6.17, 33.73], [3.99, 2.06, 33.27], [2.78, 6.34, 33.27], [2.39, 8.86, 32.6], [6.97, 7.95, 32.59], [4.19, 5.15, 31.3], [10.68, 6.14, 31.32], [5.55, 9.15, 30.6], [6.68, 4.77, 30.6], [2.59, 3.45, 30.09], [1.41, 7.75, 30.09], [4.01, 7.31, 29.52], [8.52, 6.33, 29.56], [5.81, 3.64, 27.94], [1.11, 4.52, 28.04], [4.11, 10.07, 27.8], [5.71, 6.28, 27.73], [3.57, 2.44, 27.29], [2.42, 6.66, 27.39], [2.54, 8.88, 26.11], [7.08, 7.71, 26.06], [9.68, 10.69, 50.41], [5.15, 0.67, 50.41], [10.58, 3.98, 49.07], [0.87, 10.75, 49.07], [8.48, 9.08, 48.75], [6.77, 1.87, 48.75], [9.4, 1.74, 48.43], [3.11, 0.95, 48.44], [0.28, 9.12, 46.97], [6.72, 10.06, 46.97], [9.64, 4.99, 46.31], [10.85, 0.7, 46.31], [9.46, 7.56, 45.87], [8.28, 0.88, 45.86], [7.89, 3.37, 45.17], [1.48, 2.45, 45.17], [9.73, 10.69, 43.83], [5.15, 0.62, 43.84], [0.04, 3.6, 43.16], [1.25, 10.3, 43.16], [8.13, 8.92, 42.7], [6.91, 2.21, 42.7], [9.43, 1.82, 42.03], [3.03, 0.9, 42.03], [0.28, 9.15, 40.69], [6.68, 10.06, 40.69], [9.66, 4.96, 40.02], [10.88, 0.68, 40.02], [9.49, 7.56, 39.56], [8.27, 0.85, 39.56], [7.89, 3.37, 38.89], [1.48, 2.45, 38.88], [9.73, 10.69, 37.55], [5.15, 0.62, 37.55], [0.04, 3.6, 36.87], [1.25, 10.3, 36.87], [8.13, 8.92, 36.41], [6.91, 2.21, 36.41], [9.43, 1.82, 35.74], [3.03, 0.9, 35.75], [0.28, 9.15, 34.4], [6.68, 10.06, 34.4], [9.66, 4.96, 33.73], [10.88, 0.68, 33.73], [9.49, 7.56, 33.27], [8.27, 0.85, 33.27], [7.89, 3.37, 32.6], [1.48, 2.45, 32.59], [9.69, 10.65, 31.27], [5.18, 0.66, 31.26], [11.03, 3.65, 30.61], [1.21, 10.3, 30.6], [8.1, 8.94, 30.02], [6.89, 2.24, 30.03], [9.49, 1.82, 29.51], [3.02, 0.86, 29.48], [0.41, 9.2, 27.96], [6.76, 9.92, 27.85], [9.45, 4.7, 27.64], [0.2, 0.87, 27.63], [9.28, 7.81, 27.38], [8.0, 1.16, 27.28], [7.9, 3.39, 26.0], [1.35, 2.56, 25.99]], "largest_force_eV_per_A": 0.017}, "notes_on_the_results": {"warnings": ["The comparison with measurements had no search of the whole zone, and took every spin–orbit shift from r²SCAN, so it doesn't test how the edges of ZnSb are found here."]}, "run_times": ["structure search with the learned potential PET-MAD and D3 (254 atoms): 296 s on 16 vCPUs (AMD EPYC).", "r²SCAN+rVV10 potentials and edges of a bulk crystal in our DFT code, 2 runs (2 to 16 atoms): 3 to 7 s each on 16 vCPUs (AMD EPYC).", "HSE06 band edges of a bulk crystal in our DFT code, 2 runs (2 to 16 atoms): 4 to 23 s each on 16 vCPUs (AMD EPYC).", "r²SCAN+rVV10 relaxation of a slab in our DFT code, 3 runs (126 to 254 atoms): 46 to 1,120 s each on 16 vCPUs (AMD EPYC, Intel Xeon).", "r²SCAN+rVV10 single point of a slab in our DFT code, 3 runs (126 to 254 atoms): 83 to 406 s each on 16 vCPUs (Intel Xeon).", "HSE06 band edges of MgS, at listed points and over the zone, in our DFT code (2 atoms): 9 s on 16 vCPUs (AMD EPYC).", "HSE06 band edges of ZnSb, at listed points and over the zone, in our DFT code (16 atoms): 21 s on 16 vCPUs (AMD EPYC)."]}